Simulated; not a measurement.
{"reaction": "Co(Me-amd)2 + CH3 → Co(CH3NC(CH2)NCH3)(Me-amd) + CH4", "what": "Abstraction in the gas: CH3 takes H from C.", "abbreviations": {"Me-amd": "N,N'-dimethylacetamidinate, C4H9N2"}, "about": "One reaction of two uncharged molecules in the gas. The first is a precursor for atomic layer or chemical vapour deposition, a fragment of one or the product of its earlier exchanges, and the other a co-reactant, etchant, by-product or radical that it may meet. Such reactions run where doses overlap, and are only analogues of those on a surface. The reaction was listed by rule, so the same pair may react faster in another way, and its molecules may never have been made. Each is taken as a monomer, though some, such as BH3 and many of Al's, dimerise. Formulas show which atoms are joined, and no multiple bonds.", "method": {"program": "PySCF 2.15.1, in Gaussian basis sets with density fitting. Elements beyond Kr have scalar-relativistic core potentials, and lighter ones no relativity.", "search": "The learned potential OrbMol-v2 searched each molecule's shapes, conformers and spins. It sought the path from random guesses with the bonds half made, and by drawing the free molecules together, and followed each saddle down on both sides. Isomers of one complex are taken to interconvert freely.", "structures": "The lowest few forms of each molecule and the lowest path's saddles were relaxed in ωB97X-D3(BJ), in def2-TZVP with def2-SVP on C and H. So were that path's intermediates, and the reactants' complex and the deepest one where the potential binds them by over 34 kJ/mol, in one whole spin. That functional also gave the harmonic vibrations (by finite differences), the dipoles, the Mayer bond orders and the Hirshfeld charges, whose free atoms are spherical, spin-restricted Hartree–Fock ones.", "energies": "Single points on those structures in def2-TZVPD, with no counterpoise correction. ωB97M-V is the main method, and each molecule has the spin that is lowest in it. Open shells are unrestricted, and so is a singlet saddle, pair's complex or molecule with a partly filled d shell, where ωB97X-D3(BJ) finds that lower. Those states were tested for stability only in that functional, from which the others start. The d⁰ molecules of Cr, Ru and Os were tested too, unless a doubt says otherwise, but are taken as open shells only where all four functionals prefer that by 8 kJ/mol or more, since exact exchange favours it. Other singlet molecules are restricted and untested. r²SCAN has no exact exchange, and usually puts barriers too low. Spin–orbit coupling is left out, but for the levels of free O, OH and halogen atoms, which are from separate first-order PBE0 runs in our DFT code.", "thermal_terms": "Ideal gases at 1 bar, of rigid rotors with unscaled harmonic vibrations, each in one conformer. The entropy of modes under about 100 cm⁻¹ is damped by Grimme's formula. All the methods share these terms.", "rates": "Transition-state theory from the free reactants over each saddle, with Eckart's tunnelling. That is in series with their meeting, as hard spheres 5 Å across, and with the products' parting, by detailed balance with such a meeting (or for a single product, with its falling apart at kT/h). They're forward rates, in the limit of high pressure, with any complex in a steady state. An error of 10 kJ/mol changes one eightfold at 300 °C. The shared entropies' error can be tenfold too, and isn't in the spread."}, "known_errors": ["Against measurements on small molecules, ωB97M-V missed three of our five marks. Its reaction enthalpies are off by 7 kJ/mol on average (8%) in 27 cases with no transition metal, which passed, and by 20 (24%) in 14 with one, which missed. Its 16 rates of abstraction are off threefold on average, which passed. Its 12 other rates are off twentyfold, and their changes between like cases by 106%, which missed. The worst are its only two of transition metals: Ti(NMe2)4 with NH3 is ten million times too slow, for no known reason, and Fe(CO)4 with H2, which changes spin, 20,000 times too fast. Its 20 activation energies are off by 7 kJ/mol (42%), which missed. In that order CCSD(T), which lacks that Ti case, is off by 6%, 16%, elevenfold, eightfold and 21%. Four more cases have no calculated rate. Nearly all the rates are of silanes and germanes, and none is of Mo, W, Ru, Rh or Ir, nor of an exchange between centres, a silylation, an addition to an oxo or a transfer of O.", "In 47 random cases with a rate, most of them small, a separate search from other random starts gave one over ten times higher in 1 (2%), by 300,000 times, and over ten times lower in 2.", "DFT refines only the potential's lowest saddle for a stage, unless that fails. "], "molecules": {"Co(Me-amd)2": {"spin": "quartet", "other_spins_over_it_kJ_mol": {"doublet": {"ωB97M-V": 30.2, "PW6B95-D3(BJ)": 22.3, "PBE0-D3(BJ)": 30.6, "r²SCAN-D4": 2.8}}, "reacting_bonds": ["C–H 1.10 Å, order 0.94"], "charges_e": ["Co +0.37", "C -0.11"], "dipole_D": 0.03, "symmetry_number": 4}, "CH3": {"spin": "doublet", "dipole_D": 0.0, "symmetry_number": 6}, "Co(CH3NC(CH2)NCH3)(Me-amd)": {"spin": "quintet", "other_spins_over_it_kJ_mol": {"triplet": {"ωB97M-V": 4.9, "PW6B95-D3(BJ)": -14.2, "PBE0-D3(BJ)": -10.9, "r²SCAN-D4": -70.4}, "singlet, as one determinant that mixes spins (⟨S²⟩ is 1.03 in ωB97M-V), so the pure spin's gap can be twice this": {"ωB97M-V": 23.2, "PW6B95-D3(BJ)": 11.4, "PBE0-D3(BJ)": 19.6, "r²SCAN-D4": -24.2}}, "charges_e": ["Co +0.37"], "dipole_D": 0.01, "symmetry_number": 2}, "CH4": {"spin": "singlet", "reacting_bonds": ["C–H 1.10 Å, order 1.00"], "dipole_D": 0.0, "symmetry_number": 12}}, "reaction_enthalpy_at_298_K_kJ_mol": {"ωB97M-V": -29.2, "PW6B95-D3(BJ)": -35.1, "PBE0-D3(BJ)": -31.7, "r²SCAN-D4": -33.2, "range": "5.9 kJ/mol, 18% of their mean size", "signs": "agree"}, "of_which_zero_point_kJ_mol": 3.5, "reaction_entropy_at_298_K_J_mol_K": -5.7, "ωB97M-V_reaction_free_energy_at_1_bar_kJ_mol": {"100 °C": -27.2, "200 °C": -26.9, "300 °C": -26.5, "400 °C": -26.2}, "paths": [{"whole_spin": "quintet", "tries": 224, "path": "The lowest found. A lower one may exist.", "stages": [{"saddle_between": "the reactants' complex and the products' complex, by descents on the potential, whose saddle is like this one", "imaginary_mode_cm-1": "1740i", "enthalpy_over_the_free_reactants_at_298_K_kJ_mol": {"ωB97M-V": 43.8, "PW6B95-D3(BJ)": 33.9, "PBE0-D3(BJ)": 28.3, "r²SCAN-D4": 27.7, "range": "16.1 kJ/mol, 48% of their mean size", "signs": "agree"}, "of_which_zero_point_kJ_mol": -2.2, "entropy_at_298_K_J_mol_K": -129.1, "parting": ["C–H 1.31 Å, order 0.55"], "forming": ["C–H 1.39 Å, order 0.51"], "charge_on_the_first_reactants_atoms_e": -0.02, "spin_on_them": 3.48, "structure_Å": "Co 0.00 0.00 0.00; C 0.24 -2.79 -1.80; H 0.56 -3.33 -0.89; H -0.65 -3.33 -2.19; H 1.05 -2.90 -2.55; N -0.04 -1.42 -1.46; C -0.41 -0.52 -2.36; C -0.54 -0.81 -3.81; H 0.67 -0.64 -4.28; H -1.15 -0.10 -4.38; H -0.77 -1.85 -4.06; N -0.57 0.69 -1.83; C -0.93 1.85 -2.61; H -0.97 2.73 -1.95; H -0.20 2.07 -3.41; H -1.92 1.75 -3.08; C 2.74 1.00 1.62; H 2.82 2.03 2.04; H 3.27 0.32 2.32; H 3.30 0.99 0.67; N 1.38 0.60 1.38; C 0.47 0.53 2.35; C 0.79 0.87 3.78; H 1.61 0.23 4.14; H -0.07 0.74 4.44; H 1.14 1.91 3.85; N -0.71 0.14 1.90; C -1.87 -0.01 2.75; H -2.17 0.93 3.24; H -1.73 -0.77 3.54; H -2.72 -0.34 2.14; C 1.99 -0.44 -4.67; H 2.22 -1.30 -5.31; H 2.52 -0.44 -3.71; H 1.98 0.52 -5.19"}], "lowest_complexes_found": [{"what": "the reactants' complex", "enthalpy_over_the_free_reactants_at_298_K_kJ_mol": {"ωB97M-V": -8.1, "PW6B95-D3(BJ)": -8.0, "PBE0-D3(BJ)": -7.9, "r²SCAN-D4": -7.5, "range": "0.6 kJ/mol, of values near zero", "signs": "agree"}, "entropy_at_298_K_J_mol_K": -96.9, "parting": ["C–H 1.10 Å, order 0.94"], "forming": ["C–H 3.26 Å, order 0.00"], "charge_on_the_first_reactants_atoms_e": -0.02, "spin_on_them": 3.04}]}], "rates": {"°C": [100, 200, 300, 400], "log10_rate_constant_cm3_per_molecule_and_s": {"ωB97M-V": [-18.4, -17.4, -16.6, -16.0], "PW6B95-D3(BJ)": [-17.0, -16.3, -15.7, -15.2], "PBE0-D3(BJ)": [-16.3, -15.7, -15.2, -14.8], "r²SCAN-D4": [-16.2, -15.6, -15.1, -14.8], "range": [2.2, 1.8, 1.5, 1.2]}, "ωB97M-V_log10_chance_per_collision": [-9.1, -8.2, -7.5, -6.9], "ωB97M-V_limited_at_300_°C_by": "a saddle", "ωB97M-V_tunnelling_factor_at_the_highest_saddle": [9.9, 3.8, 2.4, 1.9]}, "doubts": ["Some of these results are doubtful; see the notes after them."], "notes_on_the_results": {"doubts": ["Co(CH3NC(CH2)NCH3)(Me-amd) is lower as a triplet in PW6B95-D3(BJ) (14 kJ/mol) and PBE0-D3(BJ) (11 kJ/mol) and r²SCAN-D4 (70 kJ/mol), but every method's values are for the quintet.", "Co(CH3NC(CH2)NCH3)(Me-amd) is lower as a singlet in r²SCAN-D4 (24 kJ/mol), but every method's values are for the quintet."]}, "run_times": ["search over shapes, conformers and spins, with the learned potential OrbMol-v2, 2 runs (30 to 31 atoms): 216 to 229 s each on 16 vCPUs (AMD EPYC, Intel Xeon).", "ωB97X-D3(BJ) relaxations and vibrations, and single points in four functionals, in PySCF, 2 runs (30 to 31 atoms): 16,410 to 22,110 s each on 16 vCPUs (AMD EPYC).", "search over shapes, conformers and spins, with the learned potential OrbMol-v2, 2 runs (4 to 5 atoms): 9 to 13 s each on 4 vCPUs (AMD EPYC, Intel Xeon).", "ωB97X-D3(BJ) relaxations and vibrations, and single points in four functionals, in PySCF, 2 runs (4 to 5 atoms): 15 to 17 s each on 4 vCPUs (AMD EPYC).", "search for a reaction's path, with the learned potential OrbMol-v2, 2 runs (35 atoms): 666 to 1,399 s each on 16 vCPUs (AMD EPYC, Intel Xeon).", "ωB97X-D3(BJ) saddle search and vibrations, and single points in four functionals, in PySCF (35 atoms): 15,455 s on 16 vCPUs (AMD EPYC).", "ωB97X-D3(BJ) relaxation of a complex, its vibrations, and single points in four functionals, in PySCF (35 atoms): 18,484 s on 16 vCPUs (AMD EPYC)."]}